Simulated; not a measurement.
{"reaction": "MgCp2 + Al(CH3)3 → Mg(CH3)Cp + Al(CH3)2Cp", "what": "Exchange of ligands in the gas: Cp on Mg changes places with CH3 on the Al of Al(CH3)3.", "abbreviations": {"Cp": "cyclopentadienyl, C5H5"}, "about": "One reaction of two uncharged molecules in the gas. The first is a precursor for atomic layer or chemical vapour deposition, a fragment of one or the product of its earlier exchanges, and the other a co-reactant, etchant, by-product or radical that it may meet. Such reactions run where doses overlap, and are only analogues of those on a surface. The reaction was listed by rule, so the same pair may react faster in another way, and its molecules may never have been made. Each is taken as a monomer, though some, such as BH3 and many of Al's, dimerise. Formulas show which atoms are joined, and no multiple bonds.", "method": {"program": "PySCF 2.15.1, in Gaussian basis sets with density fitting. Elements beyond Kr have scalar-relativistic core potentials, and lighter ones no relativity.", "search": "The learned potential OrbMol-v2 searched each molecule's shapes, conformers and spins. It sought the path from random guesses with the bonds half made, and by drawing the free molecules together, and followed each saddle down on both sides. Isomers of one complex are taken to interconvert freely.", "structures": "The lowest few forms of each molecule and the lowest path's saddles were relaxed in ωB97X-D3(BJ), in def2-TZVP with def2-SVP on C and H. So were that path's intermediates, and the reactants' complex and the deepest one where the potential binds them by over 34 kJ/mol, in one whole spin. That functional also gave the harmonic vibrations (by finite differences), the dipoles, the Mayer bond orders and the Hirshfeld charges, whose free atoms are spherical, spin-restricted Hartree–Fock ones.", "energies": "Single points on those structures in def2-TZVPD, with no counterpoise correction. ωB97M-V is the main method, and each molecule has the spin that is lowest in it. Open shells are unrestricted, and so is a singlet saddle, pair's complex or molecule with a partly filled d shell, where ωB97X-D3(BJ) finds that lower. Those states were tested for stability only in that functional, from which the others start. The d⁰ molecules of Cr, Ru and Os were tested too, unless a doubt says otherwise, but are taken as open shells only where all four functionals prefer that by 8 kJ/mol or more, since exact exchange favours it. Other singlet molecules are restricted and untested. r²SCAN has no exact exchange, and usually puts barriers too low. Spin–orbit coupling is left out, but for the levels of free O, OH and halogen atoms, which are from separate first-order PBE0 runs in our DFT code.", "CCSD(T)": "On restricted Hartree–Fock orbitals with a frozen core, in def2-TZVPP, plus MP2's change on going to def2-QZVPP. It isn't extrapolated to a complete basis. Transition metals' outer s and p shells, and the d shells of Ga to Br and In to I, are correlated in these valence bases with no counterpoise correction, which overbinds their saddles and complexes (by up to 26 kJ/mol, or 39%, in a few tests in MP2).", "thermal_terms": "Ideal gases at 1 bar, of rigid rotors with unscaled harmonic vibrations, each in one conformer. The entropy of modes under about 100 cm⁻¹ is damped by Grimme's formula. All the methods share these terms.", "rates": "Transition-state theory from the free reactants over each saddle, with Eckart's tunnelling. That is in series with their meeting, as hard spheres 5 Å across, and with the products' parting, by detailed balance with such a meeting (or for a single product, with its falling apart at kT/h). They're forward rates, in the limit of high pressure, with any complex in a steady state. An error of 10 kJ/mol changes one eightfold at 300 °C. The shared entropies' error can be tenfold too, and isn't in the spread."}, "known_errors": ["Against measurements on small molecules, ωB97M-V missed three of our five marks. Its reaction enthalpies are off by 7 kJ/mol on average (8%) in 27 cases with no transition metal, which passed, and by 20 (24%) in 14 with one, which missed. Its 16 rates of abstraction are off threefold on average, which passed. Its 12 other rates are off twentyfold, and their changes between like cases by 106%, which missed. The worst are its only two of transition metals: Ti(NMe2)4 with NH3 is ten million times too slow, for no known reason, and Fe(CO)4 with H2, which changes spin, 20,000 times too fast. Its 20 activation energies are off by 7 kJ/mol (42%), which missed. In that order CCSD(T), which lacks that Ti case, is off by 6%, 16%, elevenfold, eightfold and 21%. Four more cases have no calculated rate. Nearly all the rates are of silanes and germanes, and none is of Mo, W, Ru, Rh or Ir, nor of an exchange between centres, a silylation, an addition to an oxo or a transfer of O.", "In 47 random cases with a rate, most of them small, a separate search from other random starts gave one over ten times higher in 1 (2%), by 300,000 times, and over ten times lower in 2.", "DFT refines only the potential's lowest saddle for a stage, unless that fails. "], "molecules": {"MgCp2": {"spin": "singlet", "reacting_bonds": ["Mg–C 2.32 Å, order 0.27; summed over that group's 5 donor atoms, 1.33"], "charges_e": ["Mg +0.49"], "dipole_D": 0.0, "symmetry_number": 10}, "Al(CH3)3": {"spin": "singlet", "reacting_bonds": ["Al–C 1.96 Å, order 1.05"], "dipole_D": 0.01, "symmetry_number": 6}, "Mg(CH3)Cp": {"spin": "singlet", "reacting_bonds": ["Mg–C 2.07 Å, order 0.96"], "charges_e": ["Mg +0.53"], "dipole_D": 0.75, "symmetry_number": 5}, "Al(CH3)2Cp": {"spin": "singlet", "reacting_bonds": ["Al–C 2.26 Å, order 0.42; summed over that group's 5 donor atoms, 1.88"], "charges_e": ["Al +0.50"], "dipole_D": 0.93, "symmetry_number": 1}}, "reaction_enthalpy_at_298_K_kJ_mol": {"ωB97M-V": 74.8, "PW6B95-D3(BJ)": 72.0, "PBE0-D3(BJ)": 76.2, "r²SCAN-D4": 82.4, "CCSD(T)": 95.3, "range": "23.3 kJ/mol, 29% of their mean size", "signs": "agree"}, "of_which_zero_point_kJ_mol": -0.1, "reaction_entropy_at_298_K_J_mol_K": 17.8, "ωB97M-V_reaction_free_energy_at_1_bar_kJ_mol": {"100 °C": 68.1, "200 °C": 66.4, "300 °C": 64.6, "400 °C": 62.8}, "paths": [{"whole_spin": "singlet", "tries": 88, "path": "The lowest found. A lower one may exist.", "stages": [{"no_saddle_in_DFT": "The potential has one between the reactants' complex and an intermediate with both the old and the new bonds. DFT converged no saddle from it.", "electronic_energy_of_the_potentials_saddle_over_the_free_reactants_kJ_mol": {"ωB97M-V": -18.9, "PW6B95-D3(BJ)": -29.2, "PBE0-D3(BJ)": -19.5, "r²SCAN-D4": -14.8, "range": "14.4 kJ/mol, 70% of their mean size", "signs": "agree"}}, {"no_barrier": "On the potential the free products can fall together into an intermediate with both the old and the new bonds with no barrier. ωB97X-D3(BJ) single points at 21 places on that approach, from +6 to -147 kJ/mol over those molecules in their lowest spins, show none over 4 kJ/mol, though one between two of them wouldn't show, and that functional and basis tend to bind more than ωB97M-V does."}], "lowest_complexes_found": [{"what": "an intermediate with both the old and the new bonds", "enthalpy_over_the_free_reactants_at_298_K_kJ_mol": {"ωB97M-V": -35.8, "PW6B95-D3(BJ)": -44.0, "PBE0-D3(BJ)": -43.8, "r²SCAN-D4": -40.6, "range": "8.2 kJ/mol, 20% of their mean size", "signs": "agree"}, "entropy_at_298_K_J_mol_K": -175.8, "parting": ["Mg–C 2.41 Å, order 0.28; summed over that group's 5 donor atoms, 0.58", "Al–C 2.04 Å, order 0.78"], "forming": ["Mg–C 2.32 Å, order 0.38", "Al–C 2.13 Å, order 0.57; summed over that group's 5 donor atoms, 0.86"], "other_bonds_between_the_two": ["Mg–C 2.52 Å, order 0.28"], "charge_on_the_first_reactants_atoms_e": 0.09}]}], "rates": {"no_saddle": "The methods enter only by the reaction's free energy, so their agreement says nothing of the rate's error.", "°C": [100, 200, 300, 400], "log10_rate_constant_cm3_per_molecule_and_s": {"ωB97M-V": [-19.1, -16.8, -15.3, -14.3], "PW6B95-D3(BJ)": [-18.7, -16.5, -15.1, -14.1], "PBE0-D3(BJ)": [-19.3, -17.0, -15.5, -14.4], "r²SCAN-D4": [-20.1, -17.6, -16.0, -14.9], "CCSD(T)": [-21.9, -19.1, -17.2, -15.9], "range": [3.2, 2.6, 2.1, 1.8]}, "ωB97M-V_log10_chance_per_collision": [-9.6, -7.4, -5.9, -4.9], "ωB97M-V_limited_at_300_°C_by": "the products' parting, so this is only a ceiling, and the need to line up can make the real rate far lower"}, "doubts": ["Some of these results are doubtful; see the notes after them."], "notes_on_the_results": {"doubts": ["A stage of the singlet path has no saddle in DFT, and its rate takes that stage to be no bottleneck."]}, "run_times": ["search over shapes, conformers and spins, with the learned potential OrbMol-v2, 4 runs (13 to 21 atoms): 26 to 115 s each on 4 vCPUs (AMD EPYC).", "ωB97X-D3(BJ) relaxations and vibrations, and single points in four functionals, in PySCF, 3 runs (15 to 21 atoms): 291 to 1,475 s each on 8 vCPUs (AMD EPYC).", "ωB97X-D3(BJ) relaxations and vibrations, and single points in four functionals, in PySCF (13 atoms): 320 s on 4 vCPUs (AMD EPYC).", "search for a reaction's path, with the learned potential OrbMol-v2 (34 atoms): 1,840 s on 16 vCPUs (AMD EPYC).", "ωB97X-D3(BJ) saddle search and vibrations, and single points in four functionals, in PySCF (34 atoms): 15,479 s on 16 vCPUs (AMD EPYC).", "ωB97X-D3(BJ) single points along a path, in PySCF (34 atoms): 839 s on 16 vCPUs (AMD EPYC).", "ωB97X-D3(BJ) relaxation of a complex, its vibrations, and single points in four functionals, in PySCF (34 atoms): 5,752 s on 16 vCPUs (AMD EPYC).", "CCSD(T) in a triple-zeta basis, and MP2 in that and a quadruple-zeta one, in PySCF (21 atoms): 6,160 s on 32 vCPUs (Intel Xeon).", "CCSD(T) in a triple-zeta basis, and MP2 in that and a quadruple-zeta one, in PySCF (13 atoms): 398 s on 8 vCPUs (AMD EPYC).", "CCSD(T) in a triple-zeta basis, and MP2 in that and a quadruple-zeta one, in PySCF, 2 runs (15 to 19 atoms): 1,409 to 1,857 s each on 16 vCPUs (AMD EPYC)."]}